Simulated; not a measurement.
{"series": "Diffusion of Ge along the Σ5 (210)[001] symmetric tilt boundary of metals", "what_changes": "the host", "about": "These values are gathered from the members' own records, and the series may have further members that aren't given here. A pair of members is compared in the methods that have both. The methods disagree on it if two put it in opposite orders, each by more than any stated margin, and it's otherwise too close to tell if one is within that margin. Signs are counted likewise. A percentage is null where the mean size is within the margin. Agreement between methods doesn't show that they're right.", "quantities": [{"quantity": "activation energy in the easiest direction, in eV", "methods_and_checks": ["r²SCAN forms and saddles in the DFT code, from a learned potential's search, with the other methods as single points on those structures, scaled to their own lattices. They're at 0 K, with one defect in a small periodic cell. Each activation energy counts from the lowest state in its own cell, so a boundary that binds the mover can have a higher one than the crystal and still carry more. H, B, C, N and O were made to travel only as interstitials. This sort missed its lab check, of activation energies in metals. Differences between guests in one metal were off by 0.41 eV, or 148% of their measured size. Differences between metals' self-diffusion were off by 0.50 eV, or 54% of their measured size. Most guests' measurements are of the triple product, which includes segregation, and were compared with the route's top over the guest in the perfect crystal. The median of three of our higher-energy boundaries stood for a polycrystal. Each was taken in its easiest direction, though a real polycrystal needs the harder ones too."], "members": [{"member": "Al (fcc)", "r²SCAN": 0.7, "PBEsol": 0.53, "RPBE": 0.49}, {"member": "Cu (fcc)", "r²SCAN": 0.92, "PBEsol": 0.94, "RPBE": 0.8}, {"member": "Mo (bcc)", "note": "For Ge as an interstitial, or on a site beside an interstitial Mo atom, at the boundary: in this narrow cell it can travel through its periodic image, by a closed row of displaced atoms or by leaving a part of itself behind, which is no lone defect's route. Such forms, and the hops whose proposed paths do so, were set aside. ", "r²SCAN": 2.36, "PBEsol": 2.4, "RPBE": 2.21}, {"member": "Rh (fcc)", "r²SCAN": 1.67, "PBEsol": 1.84, "RPBE": 1.55}, {"member": "Ir (fcc)", "r²SCAN": 2.38, "PBEsol": 2.46, "RPBE": 2.16}], "agreement": {"margin": 0.05, "all methods": {"on_each_member's_sign": {"agree": 5, "disagree": 0}, "on_each_pair's_order": {"agree": 9, "disagree": 0, "too_close_to_tell": 1}}, "PBEsol against r²SCAN": {"on_each_member's_sign": {"agree": 5, "disagree": 0}, "on_each_pair's_order": {"agree": 9, "disagree": 0, "too_close_to_tell": 1}, "mean_difference": 0.028, "mean_absolute_difference_as_percent_of_the_mean_size": 6.0, "mean_absolute_difference_in_changes_between_members_as_percent_of_their_mean_size": 15.4}, "RPBE against r²SCAN": {"on_each_member's_sign": {"agree": 5, "disagree": 0}, "on_each_pair's_order": {"agree": 9, "disagree": 0, "too_close_to_tell": 1}, "mean_difference": -0.164, "mean_absolute_difference_as_percent_of_the_mean_size": 10.2, "mean_absolute_difference_in_changes_between_members_as_percent_of_their_mean_size": 6.0}}}, {"quantity": "segregation energy of the lowest state, in eV (negative where it's bound)", "methods_and_checks": ["r²SCAN forms and saddles in the DFT code, from a learned potential's search, with the other methods as single points on those structures, scaled to their own lattices. They're at 0 K, with one defect in a small periodic cell. Each activation energy counts from the lowest state in its own cell, so a boundary that binds the mover can have a higher one than the crystal and still carry more. H, B, C, N and O were made to travel only as interstitials. This sort missed its lab check, of activation energies in metals. Differences between guests in one metal were off by 0.41 eV, or 148% of their measured size. Differences between metals' self-diffusion were off by 0.50 eV, or 54% of their measured size. Most guests' measurements are of the triple product, which includes segregation, and were compared with the route's top over the guest in the perfect crystal. The median of three of our higher-energy boundaries stood for a polycrystal. Each was taken in its easiest direction, though a real polycrystal needs the harder ones too."], "members": [{"member": "Al (fcc)", "r²SCAN": -0.42, "PBEsol": -0.3, "RPBE": -0.29}, {"member": "Cu (fcc)", "r²SCAN": -0.42, "PBEsol": -0.41, "RPBE": -0.35}, {"member": "Mo (bcc)", "note": "For Ge as an interstitial, or on a site beside an interstitial Mo atom, at the boundary: in this narrow cell it can travel through its periodic image, by a closed row of displaced atoms or by leaving a part of itself behind, which is no lone defect's route. Such forms, and the hops whose proposed paths do so, were set aside. ", "r²SCAN": -1.1, "PBEsol": -0.99, "RPBE": -1.01}, {"member": "Rh (fcc)", "r²SCAN": -0.84, "PBEsol": -0.87, "RPBE": -0.77}, {"member": "Ir (fcc)", "r²SCAN": -1.25, "PBEsol": -1.26, "RPBE": -1.15}], "agreement": {"margin": 0.05, "all methods": {"on_each_member's_sign": {"agree": 5, "disagree": 0}, "on_each_pair's_order": {"agree": 9, "disagree": 0, "too_close_to_tell": 1}}, "PBEsol against r²SCAN": {"on_each_member's_sign": {"agree": 5, "disagree": 0}, "on_each_pair's_order": {"agree": 9, "disagree": 0, "too_close_to_tell": 1}, "mean_difference": 0.04, "mean_absolute_difference_as_percent_of_the_mean_size": 6.9, "mean_absolute_difference_in_changes_between_members_as_percent_of_their_mean_size": 17.9}, "RPBE against r²SCAN": {"on_each_member's_sign": {"agree": 5, "disagree": 0}, "on_each_pair's_order": {"agree": 9, "disagree": 0, "too_close_to_tell": 1}, "mean_difference": 0.092, "mean_absolute_difference_as_percent_of_the_mean_size": 11.4, "mean_absolute_difference_in_changes_between_members_as_percent_of_their_mean_size": 6.4}}}, {"quantity": "activation energy in the easiest direction less the perfect crystal's, in eV", "methods_and_checks": ["r²SCAN forms and saddles in the DFT code, from a learned potential's search, with the other methods as single points on those structures, scaled to their own lattices. They're at 0 K, with one defect in a small periodic cell. Each activation energy counts from the lowest state in its own cell, so a boundary that binds the mover can have a higher one than the crystal and still carry more. H, B, C, N and O were made to travel only as interstitials. This sort missed its lab check, of activation energies in metals. Differences between guests in one metal were off by 0.41 eV, or 148% of their measured size. Differences between metals' self-diffusion were off by 0.50 eV, or 54% of their measured size. Most guests' measurements are of the triple product, which includes segregation, and were compared with the route's top over the guest in the perfect crystal. The median of three of our higher-energy boundaries stood for a polycrystal. Each was taken in its easiest direction, though a real polycrystal needs the harder ones too."], "members": [{"member": "Al (fcc)", "r²SCAN": -0.67, "PBEsol": -0.76, "RPBE": -0.65}, {"member": "Cu (fcc)", "r²SCAN": -0.83, "PBEsol": -0.94, "RPBE": -0.72}, {"member": "Mo (bcc)", "note": "For Ge as an interstitial, or on a site beside an interstitial Mo atom, at the boundary: in this narrow cell it can travel through its periodic image, by a closed row of displaced atoms or by leaving a part of itself behind, which is no lone defect's route. Such forms, and the hops whose proposed paths do so, were set aside. ", "r²SCAN": -1.85, "PBEsol": -1.64, "RPBE": -1.54}, {"member": "Rh (fcc)", "r²SCAN": -1.41, "PBEsol": -1.6, "RPBE": -1.31}, {"member": "Ir (fcc)", "r²SCAN": -1.11, "PBEsol": -1.42, "RPBE": -1.14}], "agreement": {"margin": 0.05, "all methods": {"on_each_member's_sign": {"agree": 5, "disagree": 0}, "on_each_pair's_order": {"agree": 9, "disagree": 0, "too_close_to_tell": 1}}, "PBEsol against r²SCAN": {"on_each_member's_sign": {"agree": 5, "disagree": 0}, "on_each_pair's_order": {"agree": 9, "disagree": 0, "too_close_to_tell": 1}, "mean_difference": -0.098, "mean_absolute_difference_as_percent_of_the_mean_size": 15.5, "mean_absolute_difference_in_changes_between_members_as_percent_of_their_mean_size": 38.8}, "RPBE against r²SCAN": {"on_each_member's_sign": {"agree": 5, "disagree": 0}, "on_each_pair's_order": {"agree": 10, "disagree": 0}, "mean_difference": 0.102, "mean_absolute_difference_as_percent_of_the_mean_size": 9.7, "mean_absolute_difference_in_changes_between_members_as_percent_of_their_mean_size": 26.2}}}, {"quantity": "activation energy of that mover's dilute flux in the easiest direction less the perfect crystal's, in eV (with the segregation energy counted)", "methods_and_checks": ["r²SCAN forms and saddles in the DFT code, from a learned potential's search, with the other methods as single points on those structures, scaled to their own lattices. They're at 0 K, with one defect in a small periodic cell. Each activation energy counts from the lowest state in its own cell, so a boundary that binds the mover can have a higher one than the crystal and still carry more. H, B, C, N and O were made to travel only as interstitials. This sort missed its lab check, of activation energies in metals. Differences between guests in one metal were off by 0.41 eV, or 148% of their measured size. Differences between metals' self-diffusion were off by 0.50 eV, or 54% of their measured size. Most guests' measurements are of the triple product, which includes segregation, and were compared with the route's top over the guest in the perfect crystal. The median of three of our higher-energy boundaries stood for a polycrystal. Each was taken in its easiest direction, though a real polycrystal needs the harder ones too."], "members": [{"member": "Al (fcc)", "r²SCAN": -1.08, "PBEsol": -1.06, "RPBE": -0.94}, {"member": "Cu (fcc)", "r²SCAN": -1.25, "PBEsol": -1.34, "RPBE": -1.07}, {"member": "Mo (bcc)", "note": "For Ge as an interstitial, or on a site beside an interstitial Mo atom, at the boundary: in this narrow cell it can travel through its periodic image, by a closed row of displaced atoms or by leaving a part of itself behind, which is no lone defect's route. Such forms, and the hops whose proposed paths do so, were set aside. ", "r²SCAN": -2.95, "PBEsol": -2.63, "RPBE": -2.56}, {"member": "Rh (fcc)", "r²SCAN": -2.24, "PBEsol": -2.47, "RPBE": -2.09}, {"member": "Ir (fcc)", "r²SCAN": -2.36, "PBEsol": -2.68, "RPBE": -2.29}], "agreement": {"margin": 0.05, "all methods": {"on_each_member's_sign": {"agree": 5, "disagree": 0}, "on_each_pair's_order": {"agree": 9, "disagree": 0, "too_close_to_tell": 1}}, "PBEsol against r²SCAN": {"on_each_member's_sign": {"agree": 5, "disagree": 0}, "on_each_pair's_order": {"agree": 9, "disagree": 0, "too_close_to_tell": 1}, "mean_difference": -0.06, "mean_absolute_difference_as_percent_of_the_mean_size": 9.9, "mean_absolute_difference_in_changes_between_members_as_percent_of_their_mean_size": 31.5}, "RPBE against r²SCAN": {"on_each_member's_sign": {"agree": 5, "disagree": 0}, "on_each_pair's_order": {"agree": 10, "disagree": 0}, "mean_difference": 0.186, "mean_absolute_difference_as_percent_of_the_mean_size": 9.4, "mean_absolute_difference_in_changes_between_members_as_percent_of_their_mean_size": 14.0}}}]}